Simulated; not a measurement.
{"formula": "RbVS2", "space_group": "C2/c", "property": "orbital make-up of the electronic states", "method": {"name": "r²SCAN+rVV10, with Löwdin's projections of the states", "program": "our DFT code", "known_error": "In our tests on 61 crystals, our DFT code and VASP agreed within 0.05 eV on a centre and 1 point on a share nine times in ten, but another choice of orbitals often changes a share by 10 to 60% of itself, and typically moves a centre by 0.1 eV, or by 0.3 for an early metal's d and 0.7 for a metal's p."}, "notes": ["Our DFT code projects the states on free atoms' orbitals, made orthogonal by Löwdin's method, and our own script averages over energy, so counts and shares are approximate.", "A shell's centre is the mean energy of the middle 80% of its filled states, over all its element's atoms, and its marks are the means around their 10% and 90% points. Its count includes its share of the bonds, so a formally empty shell has one too.", "Energies are from the valence-band top, and states are counted down to −17 eV. A shell may have gaps between its marks, so its centre is a mean and needn't be a level. Weight in a distant band can pull a mark far out, and the centre too.", "The shares of the highest filled and the lowest empty state are means over any states that are degenerate with them. Those within 0.3 eV can differ, since a flatter band nearby can outweigh that state.", "The rest of the states lies in shells that aren't named, such as most elements' outer s, or in no orbital, as between the atoms. Most metals' empty p shells aren't projected on, so their neighbours' counts and shares take in part of that weight.", "These states are calculated without spin–orbit coupling, which would split Rb 4p.", "The remaining notes are on the crystal's structure and ground state.", "Without a U, the gap in r²SCAN+rVV10 of a compound with moments on an open d shell can be several times too narrow.", "r²SCAN+rVV10 can choose the wrong magnetic order, or give one to a crystal that really has none."], "structure": {"cell": {"a": 13.085, "b": 5.701, "c": 13.348, "beta": 118.95}, "sites": [["Rb", "8f", 0.1817, 0.1126, 0.1025], ["V", "4e", 0, 0.3597, 0.25], ["V", "4e", 0, 0.8737, 0.25], ["S", "8f", 0.0365, 0.379, 0.643], ["S", "8f", 0.1524, 0.1133, 0.3508]], "relaxed_in": "r²SCAN+rVV10", "starting_structure": "a guess, made by putting other elements into another crystal's structure, and relaxing or resizing it with learned potentials"}, "values": {"filled_shells": {"Rb 4p": {"electrons_per_atom": 6.0, "centre_eV": -11.7, "lower_mark_eV": -11.8, "upper_mark_eV": -11.6}, "V 3d": {"electrons_per_atom": 3.8, "centre_eV": -2.3, "lower_mark_eV": -5.6, "upper_mark_eV": -0.1}, "S 3p": {"electrons_per_atom": 4.8, "centre_eV": -3.53, "lower_mark_eV": -4.6, "upper_mark_eV": -2.5}}, "shares_within_0.3_eV_of_the_valence_band_top_percent": {"V 3d": 81, "S 3p": 12, "the rest": 6}, "shares_within_0.3_eV_of_the_conduction_band_bottom_percent": {"V 3d": 72, "S 3p": 20, "the rest": 8}, "shares_of_the_highest_filled_state_percent": {"V 3d": 76, "S 3p": 21, "the rest": 3}, "shares_of_the_lowest_empty_state_percent": {"V 3d": 73, "S 3p": 21, "the rest": 6}}, "ground_state": {"method": "r²SCAN+rVV10", "program": "our DFT code", "energy_above_hull_meV_per_atom": 73, "magnetic_order": "antiferromagnetic"}, "notes_on_the_results": {"notes": ["The highest energy at which Rb 4p holds most of the states is −11.51 eV, and the next band begins 6.20 eV above that.", "The remaining notes are on the crystal's structure and ground state.", "The crystal's relaxation began in space group Fddd with 16 atoms in the primitive cell, and didn't keep that symmetry."]}, "run_times": {"this_property": ["Our DFT code, r²SCAN+rVV10 single point with density of states (32 atoms, 45 k-points, 240-point k-mesh for the density of states, spin-polarised): 7.7 min on 16 vCPUs (Intel Xeon)."]}}